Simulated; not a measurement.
{"formula": "Mn2Pt5Cu", "space_group": "I4/mmm", "property": "Bader charges", "method": {"name": "r²SCAN, with Bader's analysis of the density", "program": "our DFT code", "known_error": "In our tests on over 100 crystals, our DFT code's and VASP's mean charges of an element differed by 0.01 e in the median, and by about 0.3 e at most, in perchlorates, where our DFT code's match a calculation with all the electrons."}, "notes": ["Sites are numbered by element in the order of the structure's list, and are given only where an element's atoms differ by 0.05 e or more.", "A Bader charge is not an oxidation state: in a salt it's usually smaller, and in an alloy it also counts how the atoms share the space.", "Our own script averages the atoms' charges, and gives any maximum of the density on a bond between two like atoms of a non-metal or metalloid to those atoms.", "Electrons between the atoms, as in an electride, count as an atom's unless the density has a maximum there.", "The values leave out spin–orbit coupling.", "The remaining notes are on the crystal's structure and ground state.", "r²SCAN can give a metal moments that are too large, or that the real one lacks, and can choose the wrong order."], "structure": {"cell": {"a": 5.523, "c": 7.634}, "sites": [["Mn", "4c", 0, 0.5, 0], ["Pt", "2a", 0, 0, 0], ["Pt", "8f", 0.25, 0.25, 0.25], ["Cu", "2b", 0, 0, 0.5]], "relaxed_in": "r²SCAN", "starting_structure": "a guess, made by putting other elements into another crystal's structure, and relaxing or resizing it with learned potentials"}, "values": {"mean_charges_e": {"Mn": 1.08, "Pt": -0.49, "Cu": 0.28}, "charges_of_unlike_sites_e": {"Pt1": -0.37, "Pt2": -0.52}, "mean_basin_volumes_Å3": {"Mn": 9.7, "Pt": 17.2, "Cu": 11.1}}, "ground_state": {"method": "r²SCAN", "program": "our DFT code", "energy_above_hull_meV_per_atom": 0, "magnetic_order": "ferromagnetic"}, "run_times": {"this_property": ["Our DFT code, r²SCAN single point with Bader charges (8 atoms, 10×10×10 k-mesh, spin-polarised): 1.9 min on 4 vCPUs (AMD EPYC)."]}}